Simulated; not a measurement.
{"property": "energy of slip along a plane", "host": "Ni3Ga", "host_structure": "L1₂", "slip": "slip by 1/2[1 1 0] on (0 0 1)", "series": ["The slip by 1/2[1 1 0] on (0 0 1) in L1₂ crystals", "Slip in L1₂ Ni3Ga"], "definition": "It's the generalised stacking-fault energy: the excess over the perfect crystal, for each unit of area, as the crystal above a plane slips on that below. Its highest value is the unstable fault energy, and isn't a dislocation's Peierls barrier. On the straight path the atoms and the cell relax only along the normal. No atom relaxes along the vector, and the plane keeps its smallest cell, so a lower route may exist. Where the plane has unlike gaps between its layers of atoms, the curve is for one of them, which the structure shows.", "method": "r²SCAN, with plane waves and PAW, in a leaning periodic cell of 24 atoms with no vacuum, and one slip plane in its 21 Å. The learned potential PET-MAD mapped 99 shifts, up to 0.9 Å to either side of the straight path. It found no route over 4% lower, and r²SCAN's top fell by under 2% when it was shaken and freed sideways. The plane waves faded out smoothly about a cutoff of 480 eV, with Gaussian smearing of 0.2 eV, and energies are taken to zero width. It was relaxed on 9×9×2 k-points, and its energy is on 16×16×2. r²SCAN gives the perfect crystal a moment of up to 0.33 μB an atom, though it isn't a magnet, so every run was without spin. PBEsol, RPBE and LDA repeated the highest points and the end as single points on r²SCAN's structures, at 360, 360 and 360 eV. The structures were scaled by 0.998 for PBEsol, 1.023 for RPBE and 0.987 for LDA, which brings the pure host to that functional's own volume. There is no spin–orbit coupling, and no vibration or temperature. Neighbours are listed out to 3.05 Å, or to 1.22 times the nearest one's distance if that is more.", "known_errors": "The energy of slip hasn't been checked against measurements. Cells half as long again moved six curves' tops by 0.3% on average. A search on a wider grid, with about four times the points, found no lower unbroken path for any of 20 curves drawn at random.", "geometry_r2SCAN": {"vector_in_the_printed_cells_ang": [-1.768, -1.768, 0.0], "its_length_ang": 2.5, "gap_between_the_atomic_planes_ang": 1.768}, "straight_path": {"highest_energy_mJ_per_m2": {"r2SCAN": 1118, "PBEsol": 1120, "RPBE": 917, "LDA": 1149}, "agreement": "The methods agree on the sign. They span 232, or 22% of their mean size.", "its_share_of_the_vector": 0.5, "steepest_slope_r2SCAN_GPa": 14.52, "curve_r2SCAN": {"share_of_the_vector": [0.1, 0.2, 0.3, 0.4, 0.5, 0.6, 0.7, 0.8, 0.9, 1.0], "energy_mJ_per_m2": [168, 515, 832, 1036, 1118, 1067, 870, 534, 163, -15.6], "restoring_stress_GPa": [12.15, 14.33, 10.74, 5.83, 0.77, -4.7, -10.57, -14.93, -12.78, 0.0], "expansion_along_the_normal_ang": [0.04, 0.13, 0.22, 0.26, 0.27, 0.24, 0.17, 0.07, -0.03, -0.08], "shortest_distance_across_the_plane_ang": ["Ni–Ni 2.42", "Ni–Ni 2.40", "Ni–Ni 2.40", "Ni–Ni 2.41", "Ni–Ni 2.41", "Ni–Ni 2.40", "Ni–Ni 2.38", "Ni–Ni 2.37", "Ni–Ni 2.39", "Ni–Ni 2.47"]}, "at_the_highest_point_r2SCAN": {"on_the_coarser_mesh_mJ_per_m2": 1122, "nearest_inequivalent_atoms": [{"element": "Ni", "height_ang": -2.79, "neighbours_ang": "2 Ga at 2.488, 8 Ni at 2.499, 2 Ga at 2.505", "bader_charge_e": -0.15}, {"element": "Ga", "height_ang": -1.04, "neighbours_ang": "2 Ni at 2.426, 4 Ni at 2.488, 4 Ni at 2.500", "bader_charge_e": 0.41}, {"element": "Ni", "height_ang": -1.02, "neighbours_ang": "2 Ni at 2.412, 4 Ni at 2.499, 4 Ga at 2.500", "bader_charge_e": -0.14}, {"element": "Ni", "height_ang": 1.04, "neighbours_ang": "1 Ni at 2.412, 1 Ga at 2.426, 2 Ni at 2.488, 2 Ga at 2.491, 4 Ni at 2.500", "bader_charge_e": -0.13}, {"element": "Ni", "height_ang": 2.79, "neighbours_ang": "4 Ni at 2.488, 4 Ni at 2.496, 4 Ga at 2.500", "bader_charge_e": -0.15}, {"element": "Ga", "height_ang": 2.8, "neighbours_ang": "8 Ni at 2.492, 4 Ni at 2.500", "bader_charge_e": 0.45}], "cell_ang": [[3.535, 0.0, 0.0], [0.0, 3.535, 0.0], [-0.884, -0.884, 21.486]], "atoms_ang": ["Ni 0.000 1.768 0.816", "Ni 1.768 0.000 0.816", "Ni 1.768 1.768 2.585", "Ga 0.000 0.000 2.584", "Ni 0.000 1.768 4.352", "Ni 1.768 0.000 4.352", "Ni 1.768 1.768 6.124", "Ga 0.000 0.000 6.112", "Ni 0.000 1.768 7.887", "Ni 1.768 0.000 7.887", "Ni 1.768 1.768 9.653", "Ga 0.000 0.000 9.637", "Ni 2.651 0.884 11.717", "Ni 0.884 2.651 11.717", "Ni 0.884 0.884 13.468", "Ga 2.651 2.651 13.472", "Ni 2.651 0.884 15.230", "Ni 0.884 2.651 15.230", "Ni 0.884 0.884 16.995", "Ga 2.651 2.651 17.001", "Ni 2.651 0.884 18.765", "Ni 0.884 2.651 18.765", "Ni 0.884 0.884 20.533", "Ga 2.651 2.651 20.534"]}}, "energy_at_the_straight_path's_end_mJ_per_m2": {"r2SCAN": -15.6, "PBEsol": -29.6, "RPBE": -26.3, "LDA": -46.9}, "perfect_crystal_r2SCAN": {"space_group": "Pm-3m (221)", "unstrained_cell_to_which_the_indices_refer": {"a_ang": 3.535, "b_ang": 3.535, "c_ang": 3.535, "alpha": 90.0, "beta": 90.0, "gamma": 90.0}, "bulk_modulus_at_fixed_shape_and_sites_GPa": 206, "atoms": [{"element": "Ni", "neighbours_ang": "4 Ga at 2.500, 8 Ni at 2.500", "bader_charge_e": -0.15}, {"element": "Ga", "neighbours_ang": "12 Ni at 2.500", "bader_charge_e": 0.46}]}, "run_times": ["r²SCAN relaxation of the perfect crystal, in the DFT code (4 atoms): 32 s on 8 vCPUs (AMD EPYC).", "a search of paths of slip on the learned potential PET-MAD (16 atoms): 24 s on 16 vCPUs (Intel Xeon).", "r²SCAN single points of the perfect crystal, in the DFT code (24 atoms): 105 s on 8 vCPUs (Intel Xeon).", "r²SCAN relaxations and single points along a slip, in the DFT code, 2 runs (24 atoms): 357 to 1,743 s each on 16 vCPUs (Intel Xeon 6975P-C).", "PBEsol search for the perfect crystal's volume, in the DFT code (4 atoms): 5 s on 8 vCPUs (AMD EPYC).", "PBEsol single points on r²SCAN's structures, in the DFT code (24 atoms): 110 s on 16 vCPUs (Intel Xeon).", "RPBE search for the perfect crystal's volume, in the DFT code (4 atoms): 9 s on 8 vCPUs (AMD EPYC).", "RPBE single points on r²SCAN's structures, in the DFT code (24 atoms): 88 s on 16 vCPUs (Intel Xeon).", "LDA search for the perfect crystal's volume, in the DFT code (4 atoms): 6 s on 8 vCPUs (AMD EPYC).", "LDA single points on r²SCAN's structures, in the DFT code (24 atoms): 69 s on 16 vCPUs (Intel Xeon)."]}